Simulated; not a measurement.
{"material": "Fm-3m PbSe(110) on Aea2 Si₂CN₄(100)", "family": "junctions of semiconductors and insulators", "design": {"substrate": "Si2CN4", "film": "PbSe", "fit": 1}, "method": "One abrupt interface between two stoichiometric slabs in vacuum, at 0 K, with the film strained to the substrate. Indices are on the axes of each space group's standard setting. Each crystal was relaxed beforehand in r²SCAN+rVV10 in VASP. The learned potential PET-MAD ranked its faces and endings, and with D3 chose the arrangement, and but for magnetic metals and some other magnets set the film's thinning and inner displacements and each slab's far face, which DFT holds as they are. r²SCAN+rVV10 in our DFT code (PAW, 480 eV, dipole correction) relaxed up to 6 Å on each side of the interface, and the same atoms of each slab alone, for up to three pairs of endings. The values are those of the pair with the highest work of separation less the cost of its two cuts, which is the potential's less what the bare slabs gain in DFT. Band edges are those of the unstrained bulk crystals in HSE06, plus any spin–orbit shift, lined up by the atoms' potentials in each slab's middle, and followed to the interface along any field there. The spin–orbit shifts of PbSe are HSE06's own, on that build. They're how far the whole zone's edges move, against the mean potential, when the coupling is turned on.", "check_against_measurements": {"summary": "The valence offsets were compared with published measurements on 103 pairs, whatever face was measured, and the conduction offsets on 40, many of them derived from measured gaps. They were 0.91 and 0.93 eV off (root mean square). Half of the valence offsets were within 0.38 eV, but 19 missed by over 1 eV, and the worst by 3.9 eV. Sorted afterwards, those with a face that is said to be made neutral by a partly filled plane, or with a warning of a field, did no better than predicting no change, and those with a gap of over 6 eV were about 1.2 eV off. The work and the dipole are unchecked. About a fifth of the library was added after this comparison: most of its magnets, ordered alloys and semimetals, every crystal of over 24 atoms, and those with Pr, Nd or a noble gas.", "properties": {"valence offset": {"bar": "missed, with a mean error in a change of 0.92 eV, against a bar of 0.35 and 1.76 for predicting no change", "least_change_taken_as_resolved": "0.95 eV"}, "conduction offset": {"bar": "missed, with a mean error in a change of 0.70 eV, against a bar of 0.35 and 1.42 for predicting no change", "least_change_taken_as_resolved": "0.95 eV"}}}, "known_limit": "Our DFT code often warns that a k-mesh, which is shifted off Γ, lacks the crystal's symmetry. For 107 bulk crystals with that warning, the HSE06 gaps were within 0.1 eV of VASP's. Its effect on the slabs is untested.", "warnings": ["Nothing tests how far the two crystals would react in time, or whether this interface could be grown. Other faces, endings or oxygen contents can give very different values."], "caution": "Some of these results are doubtful; see the notes after them.", "substrate": {"formula": "Si2CN4", "space_group": "Aea2", "lattice_lengths_A": [5.447, 13.937, 4.835], "face": "(100)", "cells_in_the_ending": 1, "outer_planes_before_relaxing": "SiN, CN₂ at 0.7 Å, SiN at 1.3 Å, SiN at 2.8 Å", "on_the_relaxed_bare_face": "each element's outermost atom lies at a depth of 0.0 Å for N, 0.4 Å for C and 0.5 Å for Si", "hse06_gap_eV": 5.76, "r2scan_rvv10_gap_without_spin_orbit_coupling_eV": 4.9, "spin_orbit_coupling_included": false, "bare_ionisation_energy_eV": 7.68, "bare_electron_affinity_eV": 1.92}, "film": {"formula": "PbSe", "space_group": "Fm-3m", "lattice_lengths_A": [6.145, 6.145, 6.145], "face": "(110)", "cells_in_the_ending": 1, "outer_planes_before_relaxing": "PbSe, PbSe at 2.2 Å", "on_the_relaxed_bare_face": "each element's outermost atom lies at a depth of 0.0 Å for Se and 0.1 Å for Pb", "note": "The lattice lengths are the unstrained crystal's, and the bare levels the strained film's.", "hse06_gap_eV": 0.15, "r2scan_rvv10_gap_without_spin_orbit_coupling_eV": 0.57, "spin_orbit_coupling_included": true, "bare_ionisation_energy_eV": 4.62, "bare_electron_affinity_eV": 4.46}, "fit": "4 cells of PbSe(110) on 3 of Si₂CN₄(100), with [1-12] along [011], in 101.1 Å² and 235 atoms; the film is strained by −1.8% and −3.6% in the plane and +2.5% along its normal", "values": {"valence_offset_eV": 2.16, "conduction_offset_eV": -3.45, "work_of_separation_J_per_m2": 0.63, "shortest_distance_across_A": 2.32, "interface_dipole_eV": -0.91, "alignment": "straddling (type I), with the lower conduction edge in PbSe and the higher valence edge in PbSe"}, "standard_errors": {}, "definitions": {"valence_offset_eV": "The film's valence edge less the substrate's.", "conduction_offset_eV": "The film's conduction edge less the substrate's.", "work_of_separation_J_per_m2": "The energy to part the interface into two relaxed slabs, with the film still strained.", "shortest_distance_across_A": "The shortest distance between an atom of the substrate and one of the film.", "interface_dipole_eV": "How far joining raises the film's levels against the substrate's, from where a common vacuum level puts them."}, "search": ["the learned potential PET-MAD, with D3's dispersion, relaxed 32 placings, and has a work of separation of 0.69 J/m² for this one", "Si₂CN₄ ends, before relaxing and in one cell of its face, in SiN, CN₂ at 0.7 Å, SiN at 1.3 Å, SiN at 2.8 Å", "PbSe ends, before relaxing and in one cell of its face, in PbSe, PbSe at 2.2 Å"], "other_endings": [], "bonding": "shortest distance across 2.32 Å (Se–Si, the film's atom first); contacts within 1.17 times their covalent radii and 0.7 Å of both atoms' shortest: Se–Si 2.0 per nm² at 2.32 Å, Pb–N 2.0 per nm² at 2.49–2.50 Å", "structure": {"cell_A": [[-2.418, 6.968, 0.0], [-12.088, -6.968, 0.0], [0.0, 0.0, 56.0]], "symbols": "N Si N C N Si N N Si N C N Si N N Si N C N Si N N Si N C N Si N N Si N C N Si N N Si N C N Si N N Si N C N Si N N Si N C N Si N N Si N C N Si N N Si N C N Si N N Si N C N Si N N Si N C N Si N N Si N C N Si N N Si N C N Si N N Si N C N Si N N Si N C N Si N N Si N C N Si N N Si N C N Si N N Si N C N Si N N Si N C N Si N N Si N C N Si N Pb Se Pb Se Pb Se Pb Se Pb Se Pb Se Pb Se Pb Se Pb Se Pb Se Pb Se Pb Se Pb Se Pb Se Pb Se Pb Se Pb Se Pb Se Pb Se Pb Se Pb Se Pb Se Pb Se Pb Se Pb Se Pb Se Pb Se Pb Se Pb Se Pb Se Pb Se Pb Se Pb Se Pb Se Pb Se Pb Se Pb Se Pb Se Pb Se Pb Se Pb Se Pb Se Pb Se Pb Se", "substrate_atoms": 147, "positions_from_the_learned_potential_A": [[-5.57, 2.68, 7.04], [-7.06, 2.33, 7.54], [-7.78, 0.84, 7.47], [-7.54, -0.37, 7.5], [-4.99, 5.42, 7.53], [-4.86, 3.79, 8.06], [-8.01, 3.5, 8.33], [-5.57, 3.74, 9.67], [-7.25, 4.1, 9.79], [-5.11, -1.2, 9.98], [-5.05, -0.04, 10.27], [-5.06, 1.13, 10.56], [-4.83, 2.79, 10.9], [-8.0, 3.19, 11.06], [-5.57, 3.17, 12.41], [-7.25, 2.82, 12.57], [-7.53, 1.2, 12.95], [-7.5, -0.0, 13.09], [-2.69, -1.2, 13.23], [-4.83, 4.15, 13.62], [-5.57, -3.17, 13.77], [-5.57, 3.8, 15.13], [-7.25, 4.15, 15.29], [-5.11, -1.2, 15.67], [-5.08, -0.0, 15.81], [-5.11, 1.2, 15.96], [-4.83, 2.82, 16.34], [-7.99, 3.17, 16.49], [-5.57, 3.17, 17.86], [-7.25, 2.82, 18.01], [-7.53, 1.2, 18.4], [-7.5, -0.0, 18.54], [-2.69, -1.2, 18.68], [-4.83, 4.15, 19.06], [-5.57, -3.17, 19.22], [-5.58, 3.74, 20.54], [-7.27, 4.06, 20.74], [-5.14, -1.32, 21.24], [-5.03, -0.12, 21.23], [-4.98, 1.08, 21.26], [-4.75, 2.7, 21.62], [-8.02, 3.02, 21.89], [-5.54, 3.14, 23.12], [-7.17, 2.65, 23.33], [-7.17, 0.95, 23.6], [-7.16, -0.17, 24.04], [-3.14, -0.99, 23.78], [-4.79, 4.5, 23.76], [-7.76, 3.46, 24.65], [-12.82, -4.29, 7.04], [-2.22, 2.33, 7.54], [-2.95, 0.84, 7.47], [-2.7, -0.37, 7.5], [-12.24, -1.54, 7.53], [-12.11, -3.18, 8.06], [-3.17, 3.5, 8.33], [-12.83, -3.23, 9.67], [-2.42, 4.1, 9.79], [-2.69, 5.76, 9.98], [-0.22, -0.04, 10.27], [-12.32, -5.84, 10.56], [-12.08, -4.18, 10.9], [-3.16, 3.19, 11.06], [-12.82, -3.8, 12.41], [-2.41, 2.82, 12.57], [-2.69, 1.2, 12.95], [-2.66, 0.0, 13.09], [-12.36, -1.2, 13.23], [-12.08, -2.82, 13.62], [-3.15, 3.8, 13.77], [-12.82, -3.17, 15.13], [-2.41, 4.15, 15.29], [-2.69, 5.77, 15.67], [-0.24, -0.0, 15.81], [-12.36, -5.77, 15.96], [-12.08, -4.15, 16.34], [-3.15, 3.17, 16.49], [-12.82, -3.8, 17.86], [-2.41, 2.82, 18.01], [-2.69, 1.2, 18.4], [-2.66, 0.0, 18.54], [-12.36, -1.2, 18.68], [-12.08, -2.82, 19.06], [-3.15, 3.8, 19.22], [-12.8, -3.16, 20.6], [-2.39, 4.19, 20.71], [-2.69, 5.81, 21.14], [-0.19, 0.03, 21.34], [-12.25, -5.76, 21.58], [-12.07, -4.08, 21.87], [-3.11, 3.11, 21.84], [-12.88, -3.65, 23.37], [-2.5, 3.07, 23.47], [-2.74, 1.4, 23.96], [-2.89, 0.22, 23.85], [-12.16, -0.99, 23.91], [-12.14, -2.58, 24.52], [-3.29, 4.28, 24.32], [-7.99, -4.29, 7.04], [-9.48, -4.64, 7.54], [-12.62, 0.84, 7.47], [-12.38, -0.37, 7.5], [-7.4, -1.54, 7.53], [-7.27, -3.18, 8.06], [-10.42, -3.47, 8.33], [-7.99, -3.23, 9.67], [-9.67, -2.87, 9.79], [-9.94, -1.2, 9.98], [-9.89, -0.04, 10.27], [-9.9, 1.13, 10.56], [-9.67, 2.79, 10.9], [-10.42, -3.78, 11.06], [-7.99, -3.8, 12.41], [-9.66, -4.15, 12.57], [-12.36, 1.2, 12.95], [-12.33, -0.0, 13.09], [-7.53, -1.2, 13.23], [-7.25, -2.82, 13.62], [-10.41, -3.17, 13.77], [-7.99, -3.17, 15.13], [-9.66, -2.82, 15.29], [-9.94, -1.2, 15.67], [-9.91, 0.0, 15.81], [-9.94, 1.2, 15.96], [-7.25, -4.15, 16.34], [-10.41, -3.8, 16.49], [-7.99, -3.8, 17.86], [-9.66, -4.15, 18.01], [-12.36, 1.2, 18.4], [-12.33, -0.0, 18.54], [-7.53, -1.2, 18.68], [-7.25, -2.82, 19.06], [-10.41, -3.17, 19.22], [-8.0, -3.18, 20.61], [-9.67, -2.77, 20.74], [-9.86, -1.11, 21.03], [-9.98, 0.04, 21.34], [-10.15, 1.19, 21.69], [-7.32, -4.15, 21.88], [-10.41, -3.64, 22.05], [-7.98, -3.66, 23.46], [-9.7, -3.92, 23.62], [-10.04, -5.57, 24.03], [-12.29, 0.21, 23.96], [-7.2, -1.26, 24.56], [-6.91, -2.95, 24.66], [-10.53, -3.07, 24.88], [-4.44, 5.57, 48.92], [-4.42, 0.32, 48.96], [-5.64, -1.41, 46.98], [-5.63, 3.81, 46.96], [-4.43, 5.56, 44.51], [-4.43, 0.33, 44.51], [-5.64, -1.41, 42.39], [-5.64, 3.81, 42.39], [-4.43, 5.56, 40.16], [-4.43, 0.33, 40.16], [-5.64, -1.41, 37.94], [-5.64, 3.81, 37.94], [-4.43, 5.56, 35.71], [-4.43, 0.33, 35.71], [-5.64, -1.41, 33.49], [-5.64, 3.81, 33.49], [-4.4, 5.56, 31.26], [-4.37, 0.4, 31.1], [-5.67, -1.31, 28.9], [-5.68, 3.81, 28.73], [-4.44, 5.71, 26.94], [-4.42, 0.32, 26.92], [-6.85, 2.08, 48.92], [-6.84, -3.16, 48.96], [-10.47, 2.07, 46.98], [-8.05, 0.33, 46.96], [-6.85, 2.07, 44.51], [-6.85, -3.16, 44.51], [-10.48, 2.07, 42.39], [-8.06, 0.33, 42.39], [-6.85, 2.07, 40.16], [-6.85, -3.15, 40.16], [-10.48, 2.07, 37.94], [-8.06, 0.33, 37.94], [-6.85, 2.07, 35.71], [-6.85, -3.15, 35.71], [-10.48, 2.07, 33.49], [-8.06, 0.33, 33.49], [-6.87, 2.04, 31.22], [-6.8, -3.1, 31.42], [-10.51, 1.96, 29.28], [-8.06, 0.34, 29.09], [-7.16, 2.22, 26.67], [-7.26, -3.33, 26.92], [-9.27, -1.4, 48.92], [-11.68, 0.32, 48.96], [-12.89, -1.41, 46.98], [-10.47, -3.16, 46.96], [-9.26, -1.41, 44.51], [-11.68, 0.33, 44.51], [-12.89, -1.41, 42.39], [-10.48, -3.15, 42.39], [-9.27, -1.41, 40.16], [-11.68, 0.33, 40.16], [-12.89, -1.41, 37.94], [-10.48, -3.15, 37.94], [-9.27, -1.41, 35.71], [-11.68, 0.33, 35.71], [-12.89, -1.41, 33.49], [-10.48, -3.15, 33.49], [-9.22, -1.43, 31.2], [-11.71, 0.29, 31.37], [-12.81, -1.42, 28.97], [-10.45, -3.21, 28.89], [-9.52, -1.53, 26.54], [-11.54, 0.37, 27.22], [-11.69, -4.89, 48.92], [-2.01, 3.81, 48.96], [-3.22, 2.07, 46.98], [-0.8, 0.33, 46.96], [-11.68, -4.9, 44.51], [-2.01, 3.81, 44.51], [-3.22, 2.07, 42.39], [-0.8, 0.33, 42.39], [-11.68, -4.9, 40.16], [-2.01, 3.81, 40.16], [-3.22, 2.07, 37.94], [-0.8, 0.33, 37.94], [-11.68, -4.9, 35.71], [-2.01, 3.81, 35.71], [-3.22, 2.07, 33.49], [-0.8, 0.33, 33.49], [-11.72, -4.85, 31.25], [-2.03, 3.79, 31.41], [-3.25, 2.02, 28.87], [-0.8, 0.31, 29.01], [-11.37, -4.93, 26.57], [-13.39, -2.8, 26.46]], "relaxed_positions_A": [[-5.57, 2.68, 7.04], [-7.06, 2.33, 7.54], [-7.78, 0.84, 7.47], [-7.54, -0.37, 7.5], [-4.99, 5.42, 7.53], [-4.86, 3.79, 8.06], [-8.01, 3.5, 8.33], [-5.57, 3.74, 9.67], [-7.25, 4.1, 9.79], [-5.11, -1.2, 9.98], [-5.05, -0.04, 10.27], [-5.06, 1.13, 10.56], [-4.83, 2.79, 10.9], [-8.0, 3.19, 11.06], [-5.57, 3.17, 12.41], [-7.25, 2.82, 12.57], [-7.53, 1.2, 12.95], [-7.5, 0.0, 13.09], [-2.69, -1.2, 13.23], [-4.83, 4.15, 13.62], [-5.57, -3.17, 13.77], [-5.57, 3.8, 15.13], [-7.25, 4.15, 15.29], [-5.11, -1.2, 15.67], [-5.08, 0.0, 15.81], [-5.11, 1.2, 15.96], [-4.83, 2.82, 16.34], [-7.99, 3.17, 16.49], [-5.57, 3.17, 17.86], [-7.25, 2.82, 18.01], [-7.53, 1.2, 18.4], [-7.5, 0.0, 18.54], [-2.69, -1.2, 18.68], [-4.83, 4.15, 19.06], [-5.57, -3.17, 19.22], [-5.58, 3.74, 20.54], [-7.27, 4.05, 20.75], [-5.15, -1.31, 21.22], [-5.03, -0.11, 21.2], [-4.96, 1.09, 21.18], [-4.75, 2.69, 21.62], [-8.03, 3.02, 21.89], [-5.55, 3.08, 23.1], [-7.18, 2.58, 23.32], [-7.19, 0.87, 23.47], [-7.11, -0.22, 23.98], [-3.13, -1.05, 23.82], [-4.82, 4.42, 23.83], [-7.75, 3.36, 24.66], [-12.82, -4.29, 7.04], [-2.22, 2.33, 7.54], [-2.95, 0.84, 7.47], [-2.7, -0.37, 7.5], [-12.24, -1.54, 7.53], [-12.11, -3.18, 8.06], [-3.17, 3.5, 8.33], [-12.83, -3.23, 9.67], [-2.42, 4.1, 9.79], [-2.69, 5.76, 9.98], [-0.22, -0.04, 10.27], [-12.32, -5.84, 10.56], [-12.08, -4.18, 10.9], [-3.16, 3.19, 11.06], [-12.82, -3.8, 12.41], [-2.41, 2.82, 12.57], [-2.69, 1.2, 12.95], [-2.66, 0.0, 13.09], [-12.36, -1.2, 13.23], [-12.08, -2.82, 13.62], [-3.15, 3.8, 13.77], [-12.82, -3.17, 15.13], [-2.41, 4.15, 15.29], [-2.69, 5.77, 15.67], [-0.24, 0.0, 15.81], [-12.36, -5.77, 15.96], [-12.08, -4.15, 16.34], [-3.15, 3.17, 16.49], [-12.82, -3.8, 17.86], [-2.41, 2.82, 18.01], [-2.69, 1.2, 18.4], [-2.66, 0.0, 18.54], [-12.36, -1.2, 18.68], [-12.08, -2.82, 19.06], [-3.15, 3.8, 19.22], [-12.8, -3.15, 20.6], [-2.39, 4.19, 20.72], [-2.69, 5.82, 21.13], [-0.2, 0.04, 21.34], [-12.27, -5.74, 21.56], [-12.08, -4.07, 21.88], [-3.11, 3.12, 21.85], [-12.89, -3.66, 23.37], [-2.5, 3.02, 23.49], [-2.74, 1.34, 23.93], [-2.9, 0.16, 23.86], [-12.2, -1.01, 23.9], [-12.14, -2.59, 24.54], [-3.34, 4.16, 24.39], [-7.99, -4.29, 7.04], [-9.48, -4.64, 7.54], [-12.62, 0.84, 7.47], [-12.38, -0.37, 7.5], [-7.4, -1.54, 7.53], [-7.27, -3.18, 8.06], [-10.42, -3.47, 8.33], [-7.99, -3.23, 9.67], [-9.67, -2.87, 9.79], [-9.94, -1.2, 9.98], [-9.89, -0.04, 10.27], [-9.9, 1.13, 10.56], [-9.67, 2.79, 10.9], [-10.42, -3.78, 11.06], [-7.99, -3.8, 12.41], [-9.66, -4.15, 12.57], [-12.36, 1.2, 12.95], [-12.33, 0.0, 13.09], [-7.53, -1.2, 13.23], [-7.25, -2.82, 13.62], [-10.41, -3.17, 13.77], [-7.99, -3.17, 15.13], [-9.66, -2.82, 15.29], [-9.94, -1.2, 15.67], [-9.91, 0.0, 15.81], [-9.94, 1.2, 15.96], [-7.25, -4.15, 16.34], [-10.41, -3.8, 16.49], [-7.99, -3.8, 17.86], [-9.66, -4.15, 18.01], [-12.36, 1.2, 18.4], [-12.33, 0.0, 18.54], [-7.53, -1.2, 18.68], [-7.25, -2.82, 19.06], [-10.41, -3.17, 19.22], [-8.0, -3.17, 20.61], [-9.67, -2.76, 20.75], [-9.88, -1.1, 21.0], [-10.0, 0.05, 21.32], [-10.18, 1.2, 21.65], [-7.33, -4.14, 21.89], [-10.41, -3.63, 22.05], [-7.98, -3.67, 23.47], [-9.7, -3.93, 23.64], [-10.04, -5.58, 23.97], [-12.3, 0.19, 23.94], [-7.08, -1.29, 24.53], [-6.88, -2.99, 24.67], [-10.53, -3.07, 24.88], [-4.4, 5.58, 48.9], [-4.39, 0.34, 48.93], [-5.6, -1.4, 46.96], [-5.6, 3.83, 46.94], [-4.39, 5.57, 44.49], [-4.39, 0.34, 44.49], [-5.6, -1.4, 42.36], [-5.6, 3.83, 42.36], [-4.4, 5.57, 40.14], [-4.4, 0.35, 40.14], [-5.6, -1.4, 37.91], [-5.6, 3.83, 37.91], [-4.4, 5.57, 35.69], [-4.4, 0.35, 35.69], [-5.6, -1.4, 33.46], [-5.6, 3.83, 33.46], [-4.38, 5.56, 31.3], [-4.35, 0.41, 31.1], [-5.65, -1.29, 28.91], [-5.64, 3.84, 28.78], [-4.42, 5.72, 26.99], [-4.39, 0.35, 26.91], [-6.82, 2.1, 48.9], [-6.81, -3.14, 48.93], [-10.44, 2.09, 46.96], [-8.02, 0.34, 46.94], [-6.81, 2.09, 44.49], [-6.81, -3.14, 44.49], [-10.44, 2.09, 42.36], [-8.02, 0.35, 42.36], [-6.81, 2.09, 40.14], [-6.81, -3.14, 40.14], [-10.44, 2.09, 37.91], [-8.02, 0.35, 37.91], [-6.81, 2.09, 35.69], [-6.81, -3.14, 35.69], [-10.44, 2.09, 33.46], [-8.02, 0.35, 33.46], [-6.85, 2.06, 31.25], [-6.77, -3.08, 31.38], [-10.49, 1.98, 29.26], [-8.04, 0.36, 29.07], [-7.09, 2.2, 26.77], [-7.23, -3.29, 26.94], [-9.24, -1.39, 48.9], [-11.64, 0.34, 48.93], [-12.85, -1.4, 46.96], [-10.43, -3.14, 46.94], [-9.23, -1.4, 44.49], [-11.65, 0.34, 44.49], [-12.86, -1.4, 42.36], [-10.44, -3.14, 42.36], [-9.23, -1.4, 40.14], [-11.65, 0.35, 40.14], [-12.86, -1.4, 37.91], [-10.44, -3.14, 37.91], [-9.23, -1.4, 35.69], [-11.65, 0.35, 35.69], [-12.86, -1.4, 33.46], [-10.44, -3.14, 33.46], [-9.19, -1.41, 31.23], [-11.68, 0.3, 31.34], [-12.79, -1.39, 28.98], [-10.45, -3.21, 28.89], [-9.54, -1.56, 26.59], [-11.52, 0.41, 27.19], [-11.65, -4.87, 48.9], [-1.97, 3.82, 48.93], [-3.18, 2.09, 46.96], [-0.76, 0.34, 46.94], [-11.65, -4.88, 44.49], [-1.97, 3.83, 44.49], [-3.19, 2.09, 42.36], [-0.77, 0.35, 42.36], [-11.65, -4.88, 40.14], [-1.98, 3.83, 40.14], [-3.19, 2.09, 37.91], [-0.77, 0.35, 37.91], [-11.65, -4.88, 35.69], [-1.98, 3.83, 35.69], [-3.19, 2.09, 33.46], [-0.77, 0.35, 33.46], [-11.69, -4.84, 31.31], [-2.0, 3.81, 31.36], [-3.22, 2.05, 28.89], [-0.77, 0.36, 29.02], [-11.45, -4.98, 26.7], [-13.39, -2.8, 26.48]], "largest_force_eV_per_A": 0.044}, "notes_on_the_results": {"warnings": ["Spin–orbit coupling may close or invert PbSe's gap, so its edges may be out by a few tenths of an eV.", "The comparison with measurements had no search of the whole zone, and took every spin–orbit shift from r²SCAN, so it doesn't test how the edges of PbSe are found here."]}, "run_times": ["structure search with the learned potential PET-MAD and D3 (235 atoms): 780 s on 16 vCPUs (AMD EPYC).", "r²SCAN+rVV10 potentials and edges of a bulk crystal in our DFT code, 2 runs (2 to 14 atoms): 4 to 5 s each on 16 vCPUs (AMD EPYC).", "HSE06 band edges of a bulk crystal in our DFT code, 2 runs (2 to 14 atoms): 6 to 16 s each on 16 vCPUs (AMD EPYC).", "r²SCAN+rVV10 relaxation of a slab in our DFT code, 3 runs (88 to 235 atoms): 114 to 1,105 s each on 16 vCPUs (AMD EPYC, Intel Xeon).", "r²SCAN+rVV10 single point of a slab in our DFT code, 3 runs (88 to 235 atoms): 48 to 643 s each on 16 vCPUs (AMD EPYC, Intel Xeon).", "HSE06 band edges of Si₂CN₄, at listed points and over the zone, in our DFT code (14 atoms): 15 s on 16 vCPUs (Intel Xeon).", "HSE06 band edges of PbSe, at listed points and over the zone, in our DFT code (2 atoms): 9 s on 16 vCPUs (Intel Xeon).", "HSE06 band edges of PbSe over the zone, without and with spin–orbit coupling, each started from r²SCAN, in our DFT code (2 atoms): 41 s on 16 vCPUs (Intel Xeon)."]}